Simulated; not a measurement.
{"series": "Wet etching by HF₂⁻, with no further water molecules: SiF₃ bound to another Si through O", "what_changes": "the group that leaves", "about": "These values are gathered from the members' own records, and the series may have further members that aren't given here. A pair of members is compared in the methods that have both. The methods disagree on it if two put it in opposite orders, each by more than any stated margin, and it's otherwise too close to tell if one is within that margin. Signs are counted likewise. A percentage is null where the mean size is within the margin. Agreement between methods doesn't show that they're right.", "quantities": [{"quantity": "the free-energy barrier at 25 °C, in kJ/mol, as the largest rise from the separate reactants, their complex or an intermediate", "methods_and_checks": ["Each cluster is a free molecule, whose name gives the bond that breaks after a dash, or as atoms 1 and 2 of its SMILES, and one step's rate isn't a film's etch rate. The functionals' values are def2-TZVPD single points by PySCF 2.15.1, in SMD water unless another continuum is named, on B3LYP-D4's structures, which a learned potential proposed, and with B3LYP-D4's vibrations. Any CCSD(T) is Psi4 1.11's DLPNO, with MP2's correction to the basis limit and ωB97M-V's solvation. The separate reactants are the cluster alone, and the etchant with its waters, each at 1 mol/L but for water, which is pure. Every method's barrier is along the path whose top is the lowest found by ωB97M-V, though it may start from a minimum beside that path, and every method's highest free energy is on that same path, which needn't be the lowest by the other methods. These calculations missed their check against measurements. ωB97M-V's barriers are 13 kJ/mol (17%) off on average for molecules in water, and order 49 of 53 clearly different pairs rightly, but its differences are about as far off as the measured ones are large. Against films' etch rates it's 27 kJ/mol (30%) off for Si, Ge and their compounds, and 44 (54%) too low for metals' oxides. It orders only 24 of 35 clear pairs of films rightly, and wrongly makes nitride faster than silica in dilute HF, and Ge slower than Si in H₂O₂.", "The continuum alone hydrates a small ion too weakly, so with few waters the separate reactants lie too high, by tens of kJ/mol where there are none, and the levels above them are too low. The barrier can still be much higher, with so little water to carry a proton or hydrate the group that leaves."], "members": [{"member": "SiF₃–OSiH₃", "note": "Associative.", "ωB97M-V": 60.7, "PBE0-D3(BJ)": 62.0, "r²SCAN-D4": 55.0, "LC-ωPBE-D3(BJ)": 60.0, "CCSD(T)": 70.4, "ωB97M-V in C-PCM": 62.4}, {"member": "SiF₃–OSi(OH)₃", "note": "Associative.", "ωB97M-V": 55.4, "PBE0-D3(BJ)": 60.5, "r²SCAN-D4": 49.7, "LC-ωPBE-D3(BJ)": 57.8, "CCSD(T)": 66.4, "ωB97M-V in C-PCM": 59.7}], "agreement": {"margin": 4.0, "all methods": {"on_each_member's_sign": {"agree": 2, "disagree": 0}, "on_each_pair's_order": {"agree": 0, "disagree": 0, "too_close_to_tell": 1}}, "PBE0-D3(BJ) against ωB97M-V": {"on_each_member's_sign": {"agree": 2, "disagree": 0}, "on_each_pair's_order": {"agree": 0, "disagree": 0, "too_close_to_tell": 1}, "mean_difference": 3.2, "mean_absolute_difference_as_percent_of_the_mean_size": 5.5, "mean_absolute_difference_in_changes_between_members_as_percent_of_their_mean_size": 71.7}, "r²SCAN-D4 against ωB97M-V": {"on_each_member's_sign": {"agree": 2, "disagree": 0}, "on_each_pair's_order": {"agree": 1, "disagree": 0}, "mean_difference": -5.7, "mean_absolute_difference_as_percent_of_the_mean_size": 9.8, "mean_absolute_difference_in_changes_between_members_as_percent_of_their_mean_size": 0.0}, "LC-ωPBE-D3(BJ) against ωB97M-V": {"on_each_member's_sign": {"agree": 2, "disagree": 0}, "on_each_pair's_order": {"agree": 0, "disagree": 0, "too_close_to_tell": 1}, "mean_difference": 0.85, "mean_absolute_difference_as_percent_of_the_mean_size": 2.7, "mean_absolute_difference_in_changes_between_members_as_percent_of_their_mean_size": 58.5}, "CCSD(T) against ωB97M-V": {"on_each_member's_sign": {"agree": 2, "disagree": 0}, "on_each_pair's_order": {"agree": 0, "disagree": 0, "too_close_to_tell": 1}, "mean_difference": 10.4, "mean_absolute_difference_as_percent_of_the_mean_size": 17.8, "mean_absolute_difference_in_changes_between_members_as_percent_of_their_mean_size": 24.5}, "ωB97M-V in C-PCM against ωB97M-V": {"on_each_member's_sign": {"agree": 2, "disagree": 0}, "on_each_pair's_order": {"agree": 0, "disagree": 0, "too_close_to_tell": 1}, "mean_difference": 3.0, "mean_absolute_difference_as_percent_of_the_mean_size": 5.2, "mean_absolute_difference_in_changes_between_members_as_percent_of_their_mean_size": 49.1}}}, {"quantity": "the path's highest free energy above the separate reactants at 25 °C, in kJ/mol", "methods_and_checks": ["Each cluster is a free molecule, whose name gives the bond that breaks after a dash, or as atoms 1 and 2 of its SMILES, and one step's rate isn't a film's etch rate. The functionals' values are def2-TZVPD single points by PySCF 2.15.1, in SMD water unless another continuum is named, on B3LYP-D4's structures, which a learned potential proposed, and with B3LYP-D4's vibrations. Any CCSD(T) is Psi4 1.11's DLPNO, with MP2's correction to the basis limit and ωB97M-V's solvation. The separate reactants are the cluster alone, and the etchant with its waters, each at 1 mol/L but for water, which is pure. Every method's barrier is along the path whose top is the lowest found by ωB97M-V, though it may start from a minimum beside that path, and every method's highest free energy is on that same path, which needn't be the lowest by the other methods. These calculations missed their check against measurements. ωB97M-V's barriers are 13 kJ/mol (17%) off on average for molecules in water, and order 49 of 53 clearly different pairs rightly, but its differences are about as far off as the measured ones are large. Against films' etch rates it's 27 kJ/mol (30%) off for Si, Ge and their compounds, and 44 (54%) too low for metals' oxides. It orders only 24 of 35 clear pairs of films rightly, and wrongly makes nitride faster than silica in dilute HF, and Ge slower than Si in H₂O₂.", "The continuum alone hydrates a small ion too weakly, so with few waters the separate reactants lie too high, by tens of kJ/mol where there are none, and the levels above them are too low. The barrier can still be much higher, with so little water to carry a proton or hydrate the group that leaves."], "members": [{"member": "SiF₃–OSiH₃", "ωB97M-V": 27.2, "PBE0-D3(BJ)": 37.5, "r²SCAN-D4": 21.9, "LC-ωPBE-D3(BJ)": 36.2, "CCSD(T)": 37.2, "ωB97M-V in C-PCM": 31.2}, {"member": "SiF₃–OSi(OH)₃", "ωB97M-V": 22.6, "PBE0-D3(BJ)": 34.0, "r²SCAN-D4": 17.9, "LC-ωPBE-D3(BJ)": 32.7, "CCSD(T)": 33.5, "ωB97M-V in C-PCM": 27.7}], "agreement": {"margin": 4.0, "all methods": {"on_each_member's_sign": {"agree": 2, "disagree": 0}, "on_each_pair's_order": {"agree": 0, "disagree": 0, "too_close_to_tell": 1}}, "PBE0-D3(BJ) against ωB97M-V": {"on_each_member's_sign": {"agree": 2, "disagree": 0}, "on_each_pair's_order": {"agree": 0, "disagree": 0, "too_close_to_tell": 1}, "mean_difference": 10.8, "mean_absolute_difference_as_percent_of_the_mean_size": 43.6, "mean_absolute_difference_in_changes_between_members_as_percent_of_their_mean_size": 23.9}, "r²SCAN-D4 against ωB97M-V": {"on_each_member's_sign": {"agree": 2, "disagree": 0}, "on_each_pair's_order": {"agree": 0, "disagree": 0, "too_close_to_tell": 1}, "mean_difference": -5.0, "mean_absolute_difference_as_percent_of_the_mean_size": 20.1, "mean_absolute_difference_in_changes_between_members_as_percent_of_their_mean_size": 13.0}, "LC-ωPBE-D3(BJ) against ωB97M-V": {"on_each_member's_sign": {"agree": 2, "disagree": 0}, "on_each_pair's_order": {"agree": 0, "disagree": 0, "too_close_to_tell": 1}, "mean_difference": 9.55, "mean_absolute_difference_as_percent_of_the_mean_size": 38.4, "mean_absolute_difference_in_changes_between_members_as_percent_of_their_mean_size": 23.9}, "CCSD(T) against ωB97M-V": {"on_each_member's_sign": {"agree": 2, "disagree": 0}, "on_each_pair's_order": {"agree": 0, "disagree": 0, "too_close_to_tell": 1}, "mean_difference": 10.5, "mean_absolute_difference_as_percent_of_the_mean_size": 42.0, "mean_absolute_difference_in_changes_between_members_as_percent_of_their_mean_size": 19.6}, "ωB97M-V in C-PCM against ωB97M-V": {"on_each_member's_sign": {"agree": 2, "disagree": 0}, "on_each_pair's_order": {"agree": 0, "disagree": 0, "too_close_to_tell": 1}, "mean_difference": 4.55, "mean_absolute_difference_as_percent_of_the_mean_size": 18.3, "mean_absolute_difference_in_changes_between_members_as_percent_of_their_mean_size": 23.9}}}]}